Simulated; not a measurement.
{"title": "Diffusion of Os through Ti₃SiC₂, as an interstitial", "series": ["Guests in Ti₃SiC₂, between the sites", "Os in conducting carbides, between the sites"], "method": "Plane-wave PAW DFT in our DFT code, in a neutral periodic cell of the ideal crystal, of fixed size, at 0 K, with no zero-point energy or spin–orbit coupling. The learned potential PET-OMat-S 1.0 proposed starting structures, and gives none of the values. r²SCAN relaxed them with quicker settings: a 2×2×2 k-mesh, a smearing of 0.2 eV, coarser grids, larger cores for a host's late metals, and plane waves that fade out around 390 eV. r²SCAN's energies are single points at those structures, on a 6×6×4 mesh (interpolated from a coarser one) with that cutoff at 570 eV and a search for lower electronic and magnetic states, and are extrapolated from a smearing of 0.1 eV to none. PBEsol, RPBE and optB86b-vdW gave single points on the coarse mesh, with spin only where r²SCAN has moments and with those structures stretched to each one's own lattice, and take r²SCAN's correction for the mesh.", "search": "The potential found 19 forms and tried 55 paths between them. r²SCAN then made 21 relaxations, screened the saddles that could matter by single points, and made 13 climbing-image elastic bands, from bent starts. No saddle's vibrations were calculated. The search lets the guest push out a host atom that stays near, but adds no other defect to the ideal crystal. This is diffusion through the perfect lattice, while in a real film grain boundaries are often much faster.", "definitions": "The migration barrier is the highest saddle of the lowest path found on which the guest can travel without end, over the defect's lowest form. The highest saddle over the guest's own element is the solution energy plus the barrier. The guest comes from hexagonal close-packed Os. The host's formation energy takes its carbon from diamond. A relaxation volume is by how much the defect would swell the crystal at a fixed shape (which the bulk modulus also assumes), and directions are on the conventional cell's three axes.", "known_errors": "Interstitials' barriers in compounds haven't been checked against measurements. In tests, a final mesh 1.6 times as dense moved 9 barriers by 0.01 eV on average (0.4% of their size, and 0.03 eV at most), and 21 vacancies' formation energies by 0.03 eV on average (1.4% of their size, and 0.13 eV at most). Cells of twice the size moved 14 barriers by 0.09 eV on average (3.0% of their size, and 0.39 eV at most), and 12 vacancies' formation energies by 0.07 eV on average (2.3% of their size, and 0.29 eV at most). VASP in our DFT code's place moved 7 barriers by 0.01 eV on average (0.3% of their size, and 0.02 eV at most), and 4 vacancies' formation energies by 0.01 eV on average (0.3% of their size, and 0.02 eV at most). The search can miss a lower path or form. Of 53 routes that a test searched again, twice as hard and with other potentials, 4 ended with a saddle or a resting form over 0.1 eV lower, and 2 with one that much higher, by up to 23% of the barrier. ", "host": {"name": "Ti₃SiC₂", "structure": "layered MAX phase", "space_group": "P6_3/mmc (194)", "r²SCAN lattice constants, Å": [3.067, 3.067, 17.681], "r²SCAN bulk modulus, GPa": 193, "supercell": "192 sites, at least 12.27 Å from their images", "formation energy, eV per atom": {"r²SCAN": -0.97, "PBEsol": -0.93, "RPBE": -0.86, "optB86b-vdW": -0.93}, "r²SCAN mean Bader charges, e": {"Ti": 1.63, "Si": -1.05, "C": -1.92}}, "values": {"migration barrier, eV": {"r²SCAN": 1.25, "PBEsol": 1.15, "RPBE": 1.09, "optB86b-vdW": 1.14}, "solution energy, eV": {"r²SCAN": 0.86, "PBEsol": 1.29, "RPBE": 1.07, "optB86b-vdW": 1.29}, "highest saddle over the guest's own element, eV": {"r²SCAN": 2.11, "PBEsol": 2.44, "RPBE": 2.16, "optB86b-vdW": 2.42}, "directions": "That barrier is for travel within the (0 0 1) plane or any equivalent.", "migration barrier in all three dimensions (an upper bound), eV": {"r²SCAN": 9.41, "PBEsol": 8.93, "RPBE": 8.64, "optB86b-vdW": 8.72}, "agreement": "r²SCAN, PBEsol, RPBE and optB86b-vdW put the migration barrier from 1.09 to 1.25 eV, a spread of 13% of r²SCAN's value."}, "rates": {"about": "Each is log₁₀ of a rate in s⁻¹, as ν exp(−E/kT) with that functional's energy. ν is 3.2 THz, the frequency in a sine-shaped well of the limiting hop's r²SCAN height, length and mass. That leaves out the entropy and the number of equivalent hops, which can add two or more decades, and an error of 0.1 eV is 0.75 decades at 400 °C.", "one interstitial's passages over the highest saddle": {"100 °C": {"r²SCAN": -4.4, "PBEsol": -3.0, "RPBE": -2.2, "optB86b-vdW": -2.9}, "400 °C": {"r²SCAN": 3.1, "PBEsol": 3.9, "RPBE": 4.4, "optB86b-vdW": 4.0}, "800 °C": {"r²SCAN": 6.6, "PBEsol": 7.1, "RPBE": 7.4, "optB86b-vdW": 7.2}}}, "the lowest form, in r²SCAN": {"form": "The guest lies off the sites, 0.96 Å from the nearest. Empty or shared sites: Si (1.0 Å from the guest), Si (3.4 Å from the guest). An atom of Si (2.3 Å from the guest) lies off the sites, 2.3 Å from an atom of Si. An atom of Si (4.1 Å from the guest) lies off the sites, 2.4 Å from an atom of Si.", "guest's nearest atoms' distances, Å": {"Si": [2.3, 2.42, 2.44, 2.7], "Ti": [2.55, 2.55, 2.7, 2.7]}, "guest's Bader charge, e": -2.05, "guest's Bader volume, Å³": 23.1, "guest's moment, μB": 0.0, "relaxation volume, Å³": 13.4, "atoms around the guest (x y z from it, Å)": "Si 2.25 -0.50 0.00; Si -2.40 0.33 0.00; Si -0.72 -2.34 0.00; Ti -0.66 1.22 2.14; Ti -0.66 1.22 -2.14; Ti 0.89 -1.44 2.10; Ti 0.89 -1.44 -2.10; Si -0.37 2.67 0.00; Ti -2.14 -1.40 2.05; Ti -2.14 -1.40 -2.05; C -0.62 -0.56 3.22; C -0.62 -0.56 -3.22; Ti 2.42 1.22 2.01; Ti 2.42 1.22 -2.01"}, "the highest saddle, in r²SCAN": {"on a hop in which": "an atom of Si moves 1.62 Å, an atom of Si moves 1.51 Å, the guest moves 1.45 Å and an atom of Si moves 1.07 Å", "guest's nearest atoms' distances, Å": {"Si": [2.3, 2.33, 2.36], "Ti": [2.57, 2.57, 2.82, 2.82, 2.87, 2.87]}, "guest's Bader charge, e": -2.17, "guest's Bader volume, Å³": 23.6, "guest's moment, μB": 0.0, "relaxation volume, Å³": 15.5, "atoms around the guest (x y z from it, Å)": "Si 2.22 -0.63 0.00; Si -1.02 2.10 0.00; Si -1.97 -1.31 0.00; Ti 1.26 0.74 2.12; Ti 1.26 0.74 -2.12; Ti -0.31 -1.90 2.05; Ti -0.31 -1.90 -2.06; Ti -1.85 0.73 2.07; Ti -1.85 0.73 -2.07; C -0.30 -0.14 3.20; C -0.30 -0.14 -3.20; Si 2.69 1.82 0.00"}, "path": {"about": "Energies here are r²SCAN's with the quicker settings, over form A, which is the lowest with the final ones. These hops can be repeated without end, and each round advances the guest by 2.66 Å along [2 1 0] on average.", "forms": {"A": {"energy, eV": 0.0, "form": "The guest lies off the sites, 0.96 Å from the nearest. Empty or shared sites: Si (1.0 Å from the guest), Si (3.4 Å from the guest). An atom of Si (2.3 Å from the guest) lies off the sites, 2.3 Å from an atom of Si. An atom of Si (4.1 Å from the guest) lies off the sites, 2.4 Å from an atom of Si."}}, "hops": [{"from": "A", "to": "A", "in which": "an atom of Si moves 1.62 Å, an atom of Si moves 1.51 Å, the guest moves 1.45 Å and an atom of Si moves 1.07 Å", "top, eV": 1.21}, {"from": "A", "to": "A", "in which": "the guest moves 1.49 Å", "top, eV": 0.71}]}, "run_times": ["r²SCAN relaxation of the perfect supercell, in our DFT code (192 atoms): 189 s on 16 vCPUs (AMD EPYC).", "r²SCAN single points at the full cutoff, on the fine mesh with a search for lower electronic states, and on the coarse mesh, in our DFT code, 5 runs (192 to 193 atoms): 64 to 87 s each on one H100.", "single points in PBEsol, RPBE, optB86b-vdW, in our DFT code, 2 runs (192 to 193 atoms): 15 to 45 s each on one H100.", "relaxations of a reference crystal or molecule in each functional, in our DFT code, 10 runs (2 to 12 atoms): 9 to 50 s each on 8 vCPUs (AMD EPYC, AMD EPYC 9755, Intel Xeon 6975P-C).", "a search for forms and paths with the learned potential PET-OMat-S 1.0, which only proposes structures (193 atoms): 1,200 s on 8 vCPUs (Intel Xeon).", "a stretch of the search for the lowest path, which is many r²SCAN relaxations and elastic bands, in our DFT code (193 atoms): 697 s on one H100."]}